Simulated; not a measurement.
{"series": "Ordered monolayers: R–C≡CH → RCC* + ½ H₂; bare TiN(100); 3.74 molecules per nm²", "what_changes": "the tail", "about": "These values are gathered from the members' own records, and the series may have further members that aren't given here. A pair of members is compared in the methods that have both. The methods disagree on it if two put it in opposite orders, each by more than any stated margin, and it's otherwise too close to tell if one is within that margin. Signs are counted likewise. A percentage is null where the mean size is within the margin. Agreement between methods doesn't show that they're right.", "quantities": [{"quantity": "the energy of the equation, per molecule, in eV", "methods_and_checks": ["Plane-wave PAW DFT in VASP 6.6.1, at 0 K with no vibrations. rev-vdW-DF2 relaxed the structures, and r²SCAN+rVV10, optB88-vdW and BEEF-vdW are single points on those. These calculations missed our marks against measured monolayers, as their changes of work function are off by 69 to 87%, mostly too negative, and their energies are unchecked. A second, harder search of 55 random layers found a packing over 0.1 eV lower for 3 of them, by up to 0.3 eV (16%). It moved their changes of work function, which depend strongly on the packing, by about 0.14 eV (12%) on average, and by up to 1.6 eV."], "members": [{"member": "R = butyl", "rev-vdW-DF2": -0.65, "r²SCAN+rVV10": -0.88, "optB88-vdW": -0.9, "BEEF-vdW": -0.3}, {"member": "R = phenyl", "rev-vdW-DF2": -0.64, "r²SCAN+rVV10": -0.86, "optB88-vdW": -0.9, "BEEF-vdW": -0.45}, {"member": "R = octyl", "rev-vdW-DF2": -0.9, "r²SCAN+rVV10": -1.1, "optB88-vdW": -1.28, "BEEF-vdW": -0.78}, {"member": "R = 1H,1H,2H,2H-perfluorodecyl", "rev-vdW-DF2": -0.94, "r²SCAN+rVV10": -1.27, "optB88-vdW": -1.53, "BEEF-vdW": -1.08}, {"member": "R = dodecyl", "rev-vdW-DF2": -1.24, "r²SCAN+rVV10": -1.44, "optB88-vdW": -1.75, "BEEF-vdW": -1.08}, {"member": "R = octadecyl", "rev-vdW-DF2": -1.77, "r²SCAN+rVV10": -1.99, "optB88-vdW": -2.5, "BEEF-vdW": -1.37}], "agreement": {"margin": 0.1, "all methods": {"on_each_member's_sign": {"agree": 6, "disagree": 0}, "on_each_pair's_order": {"agree": 12, "disagree": 0, "too_close_to_tell": 3}}, "r²SCAN+rVV10 against rev-vdW-DF2": {"on_each_member's_sign": {"agree": 6, "disagree": 0}, "on_each_pair's_order": {"agree": 13, "disagree": 0, "too_close_to_tell": 2}, "mean_difference": -0.233, "mean_absolute_difference_as_percent_of_the_mean_size": 22.8, "mean_absolute_difference_in_changes_between_members_as_percent_of_their_mean_size": 9.9}, "optB88-vdW against rev-vdW-DF2": {"on_each_member's_sign": {"agree": 6, "disagree": 0}, "on_each_pair's_order": {"agree": 13, "disagree": 0, "too_close_to_tell": 2}, "mean_difference": -0.453, "mean_absolute_difference_as_percent_of_the_mean_size": 44.3, "mean_absolute_difference_in_changes_between_members_as_percent_of_their_mean_size": 47.2}, "BEEF-vdW against rev-vdW-DF2": {"on_each_member's_sign": {"agree": 6, "disagree": 0}, "on_each_pair's_order": {"agree": 12, "disagree": 0, "too_close_to_tell": 3}, "mean_difference": 0.18, "mean_absolute_difference_as_percent_of_the_mean_size": 22.1, "mean_absolute_difference_in_changes_between_members_as_percent_of_their_mean_size": 45.8}}}, {"quantity": "the change of work function, in eV", "methods_and_checks": ["Plane-wave PAW DFT in VASP 6.6.1, at 0 K with no vibrations. rev-vdW-DF2 relaxed the structures, and r²SCAN+rVV10, optB88-vdW and BEEF-vdW are single points on those. These calculations missed our marks against measured monolayers, as their changes of work function are off by 69 to 87%, mostly too negative, and their energies are unchecked. A second, harder search of 55 random layers found a packing over 0.1 eV lower for 3 of them, by up to 0.3 eV (16%). It moved their changes of work function, which depend strongly on the packing, by about 0.14 eV (12%) on average, and by up to 1.6 eV."], "members": [{"member": "R = butyl", "rev-vdW-DF2": 0.44, "r²SCAN+rVV10": 0.58, "optB88-vdW": 0.48, "BEEF-vdW": 0.6}, {"member": "R = phenyl", "rev-vdW-DF2": 1.0, "r²SCAN+rVV10": 1.19, "optB88-vdW": 1.05, "BEEF-vdW": 1.15}, {"member": "R = octyl", "rev-vdW-DF2": 0.7, "r²SCAN+rVV10": 0.87, "optB88-vdW": 0.75, "BEEF-vdW": 0.84}, {"member": "R = 1H,1H,2H,2H-perfluorodecyl", "rev-vdW-DF2": 2.47, "r²SCAN+rVV10": 2.64, "optB88-vdW": 2.52, "BEEF-vdW": 2.63}, {"member": "R = dodecyl", "rev-vdW-DF2": 0.68, "r²SCAN+rVV10": 0.85, "optB88-vdW": 0.73, "BEEF-vdW": 0.83}, {"member": "R = octadecyl", "rev-vdW-DF2": 0.8, "r²SCAN+rVV10": 0.96, "optB88-vdW": 0.85, "BEEF-vdW": 0.93}], "agreement": {"margin": 0.3, "all methods": {"on_each_member's_sign": {"agree": 6, "disagree": 0}, "on_each_pair's_order": {"agree": 8, "disagree": 0, "too_close_to_tell": 7}}, "r²SCAN+rVV10 against rev-vdW-DF2": {"on_each_member's_sign": {"agree": 6, "disagree": 0}, "on_each_pair's_order": {"agree": 8, "disagree": 0, "too_close_to_tell": 7}, "mean_difference": 0.167, "mean_absolute_difference_as_percent_of_the_mean_size": 16.4, "mean_absolute_difference_in_changes_between_members_as_percent_of_their_mean_size": 2.5}, "optB88-vdW against rev-vdW-DF2": {"on_each_member's_sign": {"agree": 6, "disagree": 0}, "on_each_pair's_order": {"agree": 8, "disagree": 0, "too_close_to_tell": 7}, "mean_difference": 0.0483, "mean_absolute_difference_as_percent_of_the_mean_size": 4.8, "mean_absolute_difference_in_changes_between_members_as_percent_of_their_mean_size": 0.4}, "BEEF-vdW against rev-vdW-DF2": {"on_each_member's_sign": {"agree": 6, "disagree": 0}, "on_each_pair's_order": {"agree": 8, "disagree": 0, "too_close_to_tell": 7}, "mean_difference": 0.148, "mean_absolute_difference_as_percent_of_the_mean_size": 14.6, "mean_absolute_difference_in_changes_between_members_as_percent_of_their_mean_size": 1.9}}}]}